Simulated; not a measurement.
{"title": "Ordered monolayers of R–SH (R = ethyl) on bare Au(111)", "method": "Plane-wave PAW DFT in VASP 6.6.1, at 0 K with no vibrations. rev-vdW-DF2 relaxed the structures, and r²SCAN+rVV10, optB88-vdW and BEEF-vdW are single points on those. The three vdW-DFs use VASP's recommended PAW datasets at 500 eV, and r²SCAN+rVV10 harder ones at 600 eV. The single points have real-space projectors, a dipole correction and on a metal a finer mesh of k-points than the relaxations. Smearing is Gaussian, of 0.15 eV on a metal and otherwise 0.03, and energies are extrapolated to none. At each density, rigid molecules with extended chains were packed from random starts, the learned potential PET-MAD-S with D3 relaxed and varied the best of those, and DFT relaxed the lowest few. The free molecule is the lowest of up to four conformers, with its chain extended.", "known_errors": "This kind of calculation missed our marks against measured monolayers, each of which was compared at its measured density, or else at the one with the lowest energy per molecule. For 33 layers the change of work function was off by 0.5 to 0.6 eV (69 to 87%, by the functional), mostly too negative, which is about as poor as guessing one value. Only 8 of those were measured from a clean face, and there rev-vdW-DF2 was off by 0.4 eV (56%). The tilts of 22 were off by 23° (109%), mostly too large. The thicknesses of 13 were off by 18%, and the densities of 18 by 19%, both mostly too small. The energies are unchecked. A second, harder search of 55 random layers found a packing over 0.1 eV lower for 3 of them, by up to 0.3 eV (16%). It moved their changes of work function, which depend strongly on the packing, by about 0.14 eV (12%) on average, and by up to 1.6 eV. Finer k-points moved 16 layers' energies by at most 0.02 eV (0.3% on average). The layer is a perfect crystal with at most three molecules in its cell, on a flat face. So small a cell can space the heads unevenly, which overstates a layer's crowding. A real layer has disordered chains, domains and pinholes, and may rebuild the face, as thiolates do on Cu, Ag and Au by binding adatoms. The search started from the stated form of the head, with acidic protons free to move, so another form may be lower. No barrier to forming the layer, or to its falling apart, was calculated. The energies leave out the entropy that a gas loses on binding, and any solvent, so they don't by themselves say which density forms. ", "face": {"name": "bare Au(111)", "made": "The slab was cut from the bulk crystal, with 4 atomic layers. The lowest 2 are held at the bulk's places. It keeps the lattice constants of r²SCAN+rVV10, and was relaxed again in each layer's own cell.", "caveat": "The slab lacks the real face's herringbone reconstruction."}, "molecule": {"formula": "C₂H₆S", "smiles": "SCC", "R": "ethyl"}, "equation": "R–SH → RS* + ½ H₂", "notation": "* marks what is on the face, and a negative energy is downhill from the clean face and the gas. A tilt is from the face's normal, and the thickness runs from the clean face's highest atom to each molecule's highest, both other than H, and is averaged over the cell's molecules. The change of work function is that of the vacuum level over the face, against that under the slab.", "layers": [{"molecules_per_nm²": 5.49, "area_per_molecule_Å²": 18.2, "molecules_in_the_cell": 2, "k_points": "6×9", "energy_of_the_equation_per_molecule_eV": {"rev-vdW-DF2": -0.54, "r²SCAN+rVV10": -0.6, "optB88-vdW": -0.55, "BEEF-vdW": -0.02}, "energy_per_area_in_rev-vdW-DF2_eV_per_nm²": -3.0, "change_of_work_function_eV": {"rev-vdW-DF2": -1.51, "r²SCAN+rVV10": -1.42, "optB88-vdW": -1.46, "BEEF-vdW": -1.27}, "work_function_of_the_clean_slab_eV": {"rev-vdW-DF2": 5.48, "r²SCAN+rVV10": 5.28, "optB88-vdW": 5.49, "BEEF-vdW": 5.37}, "thickness_Å": 4.4, "each_molecule's_bonds_to_the_face_Å": ["S–Au 2.51, S–Au 2.52", "S–Au 2.47, S–Au 2.51"], "packings_relaxed_with_the_potential": 58, "DFT's_other_packings_above_it_eV_per_molecule": [0.01, 0.11]}, {"molecules_per_nm²": 4.58, "area_per_molecule_Å²": 21.8, "molecules_in_the_cell": 1, "k_points": "9×9", "energy_of_the_equation_per_molecule_eV": {"rev-vdW-DF2": -0.68, "r²SCAN+rVV10": -0.74, "optB88-vdW": -0.7, "BEEF-vdW": -0.2}, "energy_per_area_in_rev-vdW-DF2_eV_per_nm²": -3.1, "change_of_work_function_eV": {"rev-vdW-DF2": -1.48, "r²SCAN+rVV10": -1.4, "optB88-vdW": -1.44, "BEEF-vdW": -1.25}, "work_function_of_the_clean_slab_eV": {"rev-vdW-DF2": 5.44, "r²SCAN+rVV10": 5.25, "optB88-vdW": 5.46, "BEEF-vdW": 5.34}, "thickness_Å": 4.0, "each_molecule's_bonds_to_the_face_Å": ["S–Au 2.47, S–Au 2.47"], "packings_relaxed_with_the_potential": 50, "DFT's_other_packings_above_it_eV_per_molecule": [0.02, 0.02]}, {"molecules_per_nm²": 3.92, "area_per_molecule_Å²": 25.5, "molecules_in_the_cell": 2, "k_points": "4×9", "energy_of_the_equation_per_molecule_eV": {"rev-vdW-DF2": -0.66, "r²SCAN+rVV10": -0.73, "optB88-vdW": -0.67, "BEEF-vdW": -0.18}, "energy_per_area_in_rev-vdW-DF2_eV_per_nm²": -2.6, "change_of_work_function_eV": {"rev-vdW-DF2": -1.4, "r²SCAN+rVV10": -1.32, "optB88-vdW": -1.34, "BEEF-vdW": -1.17}, "work_function_of_the_clean_slab_eV": {"rev-vdW-DF2": 5.49, "r²SCAN+rVV10": 5.3, "optB88-vdW": 5.5, "BEEF-vdW": 5.39}, "thickness_Å": 3.9, "each_molecule's_bonds_to_the_face_Å": ["S–Au 2.47, S–Au 2.48", "S–Au 2.48, S–Au 2.49"], "packings_relaxed_with_the_potential": 62, "DFT's_other_packings_above_it_eV_per_molecule": [0.12, 0.14]}], "between_the_densities": {"molecules_per_nm²_with_the_lowest_energy_per_molecule": {"rev-vdW-DF2": 4.58, "r²SCAN+rVV10": 4.58, "optB88-vdW": 4.58, "BEEF-vdW": 4.58}, "one_density_is_within_0.05_eV_of_the_lowest_in_every_method": true, "energy_of_each_added_molecule_eV": {"from 3.92 to 4.58 per nm²": {"rev-vdW-DF2": -0.8, "r²SCAN+rVV10": -0.8, "optB88-vdW": -0.9, "BEEF-vdW": -0.3}, "from 4.58 to 5.49 per nm²": {"rev-vdW-DF2": 0.2, "r²SCAN+rVV10": 0.1, "optB88-vdW": 0.2, "BEEF-vdW": 0.9}}, "note": "An added molecule's energy is a small difference between two layers, which magnifies their errors several times."}, "structure_of_one_layer": {"molecules_per_nm²": 4.58, "cell_Å": [[-0.0, 5.022, 0.0], [-4.349, -2.511, 0.0], [0.0, 0.0, 30.0]], "atoms_Å": ["Au -2.90 1.67 1.00 held", "Au -1.45 0.84 3.37 held", "Au -0.05 0.01 5.77", "Au -2.90 1.69 7.98", "Au -1.45 -0.84 1.00 held", "Au 0.00 3.35 3.37 held", "Au -2.90 -0.03 5.73", "Au -1.38 -0.75 8.26", "Au 0.00 1.67 1.00 held", "Au -2.90 -1.67 3.37 held", "Au -1.40 2.52 5.77", "Au -0.07 1.77 8.28", "S 1.46 1.46 10.20", "C 1.55 2.97 11.24", "C 0.34 3.06 12.16", "H 2.50 2.88 11.81", "H 1.63 3.85 10.60", "H -0.58 3.14 11.58", "H 0.43 3.96 12.81", "H 0.26 2.18 12.82"]}, "run_times": ["rev-vdW-DF2 relaxation of a molecule in VASP, with the learned potential PET-MAD-S choosing the steps, 3 runs (2 to 9 atoms): 160 to 535 s each on 8 vCPUs (AMD EPYC, Intel Xeon).", "single points of a molecule in VASP, in rev-vdW-DF2, optB88-vdW, BEEF-vdW, 2 runs (2 to 9 atoms): 206 to 409 s each on 8 vCPUs (AMD EPYC).", "single points of a molecule in VASP, in r²SCAN+rVV10, 2 runs (2 to 9 atoms): 183 to 461 s each on 8 vCPUs (AMD EPYC).", "search over packings with the learned potential PET-MAD-S and D3, 2 runs (36 to 44 atoms): 188 to 206 s each on 32 vCPUs (AMD EPYC).", "rev-vdW-DF2 relaxation in VASP, with the learned potential PET-MAD-S choosing the steps, 16 runs (12 to 44 atoms): 320 to 1,868 s each on 16 vCPUs (AMD EPYC, Intel Xeon).", "single points in VASP, in rev-vdW-DF2, optB88-vdW, BEEF-vdW, 8 runs (12 to 44 atoms): 945 to 3,706 s each on 16 vCPUs (AMD EPYC).", "single points in VASP, in r²SCAN+rVV10, 6 runs (12 to 44 atoms): 1,080 to 3,556 s each on 32 vCPUs (AMD EPYC).", "single points in VASP, in rev-vdW-DF2, with spin, 3 runs (20 to 44 atoms): 362 to 652 s each on 16 vCPUs (AMD EPYC, Intel Xeon).", "search over packings with the learned potential PET-MAD-S and D3 (20 atoms): 83 s on 16 vCPUs (AMD EPYC)."]}